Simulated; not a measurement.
{"formula": "Mn2Al9", "space_group": "P2_1/c", "property": "surface energy and work function", "of": {"face": "(0 1 1)", "termination": "Al, with Al at 0.12 Å and Al at 0.77 Å beneath it as cut"}, "method": {"name": "r²SCAN on a slab", "program": "dft"}, "notes": ["The cut breaks 36.2 Al–Al (2.69 to 3.21 Å) and 9.0 Mn–Al (2.54 to 2.63 Å) bonds per nm², for the two new faces together.", "The slab is bare and stoichiometric. A learned potential (PET-OMat) chose its cut and starting positions, from which r²SCAN relaxed it.", "The remaining notes are on the crystal's structure and ground state.", "r²SCAN can give a metal moments that are too large, or that the real one lacks, and can choose the wrong order."], "caution": "Some of these results are doubtful; see the notes after them.", "values": {"surface_energy_J_per_m2": null, "work_function_eV": null}, "structure": {"cell": {"a": 6.347, "b": 6.541, "c": 8.338, "beta": 101.89}, "sites": [["Mn", "4e", 0.2881, 0.1106, 0.8746], ["Al", "2a", 0, 0, 0], ["Al", "4e", 0.0662, 0.6977, 0.2227], ["Al", "4e", 0.2145, 0.1123, 0.5633], ["Al", "4e", 0.3626, 0.7459, 0.4909], ["Al", "4e", 0.3925, 0.0568, 0.2327]], "relaxed_in": "r²SCAN", "starting_structure": "a guess, made by putting other elements into another crystal's structure, and relaxing or resizing it with learned potentials", "slab": {"atoms": 44, "thickness_A": 10.2, "surface_cell": {"a": 6.35, "b": 10.6, "gamma": 80.7}}}, "ground_state": {"method": "r²SCAN", "program": "dft", "energy_above_hull_meV_per_atom": 97, "magnetic_order": "antiferromagnetic"}, "notes_on_the_results": {"notes": ["More than 3.5 Å below the face, neighbouring atoms move 0.5 Å against each other as the slab relaxes, so it may no longer be a piece of this crystal. So its figures are unreliable, and none is given as a value.", "The remaining notes are on the crystal's structure and ground state.", "The crystal's relaxation moved far from the starting structure."], "on_the_method": {"known_error": "None applies, since it gives no value."}}, "run_times": {"this_property": ["The learned potential PET-OMat, first guess at the structure, which DFT may not use (22 atoms): 10 s on 4 vCPUs (Intel Xeon).", "The learned potential PET-OMat, screening and relaxations of candidate slabs, 4 runs: from 98 s (at most 200 atoms, 1 face) to 4.8 min (at most 96 atoms, 12 faces) on 16 vCPUs, summing to 10 min.", "r²SCAN relaxation in a fixed cell, 6 runs (spin-polarised, cell with vacuum): from 2.3 min (44 atoms, 36 k-points, 5 steps) to 6.0 min (88 atoms, 15 k-points, 13 steps) on 16 vCPUs, summing to 23 min.", "r²SCAN single point, 11 runs (spin-polarised): from 71 s (22 atoms, 648 k-points) to 19 min (88 atoms, 45 k-points, cell with vacuum) on 16 vCPUs, summing to 53 min.", "Together these used 23 vCPU-hours.", "These runs were for 6 cuts of its faces together."]}}